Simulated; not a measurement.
{"film": "amorphous In–Ga–Zn oxide (In:Ga:Zn = 3:1:1)", "defect": "one H in an oxygen vacancy", "series": "Single H atoms in oxygen vacancies in amorphous In–Ga–Zn oxide (In:Ga:Zn = 3:1:1), from site to site", "method": "Plane-wave PAW DFT in our DFT code, at the one k-point (¼, ¼, ¼) and at the film's own fixed lattice. r²SCAN found the structures, with the middle of a smooth cutoff at 330 eV in the searches and then at 540 eV. HSE06, DD-PBE0 and HISS are single points at those structures, at 510 eV. DD-PBE0 has 1/ε∞ = 0.26 of exact exchange, by the film's calculated ε∞, and HISS is a double range-separated hybrid. An even number of electrons was relaxed without spin, and then tested for a lower magnetic state in r²SCAN, but in the hybrids only at saddles with a narrow gap. \"HSE06, relaxed\" is no single point, but has each structure converged again in HSE06. At each charge DFT relaxed starting structures about the site, and for a full shell that stayed there a learned potential proposed more. The lowest form at the site was taken, which needn't be the lowest in the cell. Where hops were searched, it then settled, step by step, into any lower minimum that it reaches with its electrons kept, either over less than 0.2 eV or, if that minimum is no hop away, by a way no higher than its lowest hop. Values are for the settled form unless they say otherwise. Only forms with the H on metal were searched, and a hydroxyl beside trapped electrons may lie lower. Further electrons count as the defect's if a metal within 4.2 Å of the H has a good share of them, so their trap may be a new bond beside it. Some starts at −1 moved metals or an O by 1 to 3 Å to make room for one, and how fast such a form arises is unknown. The learned potential followed up only the first round of those starts, and only where that gave a new or lower form. A hop moves an O or H by over 1.5 Å to another site, or changes what an H is bonded to. It keeps any trapped electrons at every minimum and saddle on its way, and in r²SCAN has a barrier back of at least 0.15 eV. Its barrier is r²SCAN's highest saddle over the start, with no zero-point energy or correction for images. Where it has several, those within 0.1 eV of that one were tested too, and some lower ones, as where its prefactor is large. Its rate adds the waiting time over any of them that lengthens the wait by a quarter or more in some method. An untested one may still be the slowest. A rate is along that one way, and counts no time in any minimum but the start. A hop's end may fall further. A single hop may be undone, so these aren't the activation energies of diffusion. Climbing-image nudged elastic bands (NEBs) ran towards the likeliest neighbouring minima. A saddle was sought at each hump, and any that converged was relaxed down both sides, until saddles, or NEBs with no hump, joined the two ends, or a few rounds had run. The lowest hops found are given, with each sort of end in turn. Rates are from harmonic transition-state theory with quantum modes and no thermal expansion, times Skodje and Truhlar's tunnelling factor for a parabolic barrier. A prefactor is one saddle's rate divided by exp(−barrier/kT), so it includes the zero-point energy, which the barrier leaves out. Every method's rate has r²SCAN's prefactor, in which any other mode within 15 cm⁻¹ of zero counts as 15. The modes are the whole cell's, at the lower cutoff. Structures and charges are r²SCAN's. In, Ga and Zn count as bonded to O within 2.65, 2.35 and 2.5 Å, and to H within 2.45, 2.2 and 2.25. A bond to O is broken or made if it passes that by 0.15 Å on both sides. Coordinates are in Å from the O, the vacant site, the H or the middle of two H.", "film's_making": "The film is modelled by 8 cubic, periodic and stoichiometric cells of 168 atoms, with no surface and no hydrogen of their own. A learned potential cooled each from a melt, at 10 K/ps from 1,900 to 700 K, at no pressure. r²SCAN relaxed the cells to zero pressure, though a cube keeps a shear stress of about 1 GPa, and aged them: it put a vacancy (neutral, and +2) or a proton at each O, or a hydride beside each metal atom, relaxed, undid that and relaxed again, and kept any form that was over 0.04 eV lower with no O–O or metal–metal bond. A wider search can still find lower ones. A sputtered or ALD film isn't made so, and its structure may differ.", "known_errors": "At 34 sites r²SCAN's search was repeated with twice the effort and another seed. Of their 50 lowest barriers, 37 stayed within 0.05 eV. The rest moved by a median of 24%, and three several-fold, mostly as the defect began in another form. At the full cutoff and with opposite finite differences, 12 hops' r²SCAN prefactors moved by 0.08 of a decade (root mean square; 20%), but the harmonic approximation itself wasn't tested. Converged again in cells eight times as large, in r²SCAN at the lower cutoff, 61 barriers moved by 0.10 eV (root mean square; 12% of their mean), and most where the defect rearranges the film widely. Nine more had saddles whose filled level lay over r²SCAN's conduction edge or within 0.3 eV of it, and at least four of those ionised. Even with their electrons kept at the defect, the nine fell by 25% on average (17% in HSE06 at those structures), and two by over 75%. At the same structures, 31 r²SCAN barriers differed in VASP by 0.05 eV (root mean square; 6%). Against the RPA at the same structures, 36 barriers of defects with H were on average 12% lower in r²SCAN, and 7 to 8% in HSE06 and DD-PBE0, while HISS's scattered by 12%. For 24 of bare vacancies, the root mean square difference was 5% in HSE06 and DD-PBE0, 10% in r²SCAN and 14% in HISS.", "lab_check": "We found no measured barrier or rate that is known to be this defect's, so these values are unchecked. Models of films' anneals and transistors' drift that were built on like calculations have missed their tests against measurements.", "cell": {"atoms": "In42 Ga14 Zn14 O98", "side_Å": 13.01, "film's_density_g/cm³": 6.27}, "site": "cell 1, site 95 (In2Zn), an O that was chosen at random, apart from its cell's others", "charges": [{"charge": "+1", "start": {"vacant_O_site_in_the_perfect_film": {"its_metals_(and_how_many_O_each_has)": "Zn at 1.91 Å (4 O), In at 2.02 Å (6 O), In at 2.03 Å (6 O)", "Bader_charge_e": -1.26, "electron's_potential_energy_over_the_mean_at_O_eV": 0.26}, "hydrogen_is": "H on metal", "hydrogen": [{"nearest_O_Å": 2.372, "its_metals": "In at 1.80 Å (5 O), In at 1.97 Å (5 O), Zn at 2.13 Å (4 O)", "Bader_charge_e": -0.43}]}, "search": "48 relaxations at neighbouring places, 35 NEBs and 41 saddles", "ionising": "It can give electrons to the conduction band, as it becomes a hydroxyl. In r²SCAN the lowest such way found has its top 1.02 eV over the start. That is only an upper bound, and has no rate, since the band lies well over its true edge at this k-point.", "hops": [{"hop": "from H on metal to a hydroxyl", "saddles_on_the_way": 2, "H_moves_Å": [3.06], "film's_change": {"furthest_move": "O by 0.77 Å", "move_over_0.5_Å": "2 O and 1 Zn", "bonds_broken": "2 In–O and 1 Zn–O", "bonds_made": "1 In–O and 1 Zn–O"}, "saddle": {"its_unstable_mode_moves_most": "H", "hydrogen": [{"nearest_O_Å": 1.409, "next_O_Å": 2.84, "between_those_O_Å": 3.2, "nearest_O's_metals": "In at 2.07 Å (5 O), In at 2.19 Å (5 O), In at 2.26 Å (6 O)", "its_metals": "In at 1.83 Å (4 O)", "Bader_charge_e": -0.03}], "atoms_within_3.5_Å_of_the_moving_H_xyz": "H 0.00 0.00 0.00; O 1.01 -0.98 -0.07; In -1.71 -0.33 -0.53; In 1.84 -0.24 1.82; In -0.91 2.06 1.33; O 0.79 1.11 -2.49; In 2.38 -0.06 -1.61; Zn -0.84 2.07 -1.88; O 0.55 1.23 2.68; O -2.11 -1.85 1.24; O 3.04 0.73 0.22; O -1.75 -2.27 -1.30; O -1.98 2.64 -0.33; O -1.98 0.63 -2.64; In 1.54 -2.97 -0.31; Zn -0.57 -2.82 1.96; O 0.91 -1.90 2.79", "imaginary_wavenumber_cm⁻¹": 1223}, "end": {"hydrogen_is": "a hydroxyl", "hydrogen": [{"nearest_O_Å": 1.003, "next_O_Å": 1.65, "between_those_O_Å": 2.55, "nearest_O's_metals": "In at 2.09 Å (5 O), In at 2.22 Å (6 O), In at 2.50 Å (5 O)", "Bader_charge_e": 0.63}], "trapped_electrons": {"of_the_highest_filled_level": "In with 5 O has 23% (and gains 0.71 e), In with 5 O has 10% (and gains 0.30 e)", "closest_of_those_metals": "In–In at 2.86 Å, against 3.44 in the perfect film"}}, "end_over_the_start_eV": {"r²SCAN": -0.1, "HSE06": -0.23, "DD-PBE0": -0.22, "HISS": -0.19, "HSE06, relaxed": -0.25}, "barrier_eV": {"r²SCAN": 1.0, "HSE06": 1.03, "DD-PBE0": 1.05, "HISS": 1.19, "HSE06, relaxed": 1.03}, "barrier's_range_across_methods": {"eV": 0.19, "percent_of_their_mean": 18}, "zero-point_change_eV": -0.08, "rates": {"100 °C": {"prefactor_THz": 1500.0, "log10_of_the_rate_per_second": {"r²SCAN": 1.7, "HSE06": 1.2, "DD-PBE0": 1.0, "HISS": -0.9, "HSE06, relaxed": 1.3}, "range_in_decades": 2.5, "H's_rate_over_D's": 3.7}, "250 °C": {"prefactor_THz": 560.0, "log10_of_the_rate_per_second": {"r²SCAN": 5.1, "HSE06": 4.8, "DD-PBE0": 4.6, "HISS": 3.3, "HSE06, relaxed": 4.8}, "range_in_decades": 1.8, "H's_rate_over_D's": 2.2}, "400 °C": {"prefactor_THz": 390.0, "log10_of_the_rate_per_second": {"r²SCAN": 7.1, "HSE06": 6.9, "DD-PBE0": 6.7, "HISS": 5.7, "HSE06, relaxed": 6.9}, "range_in_decades": 1.4, "H's_rate_over_D's": 1.8}}}, {"hop": "from H on metal to a hydroxyl", "saddles_on_the_way": 1, "H_moves_Å": [3.21], "film's_change": {"furthest_move": "Ga by 0.42 Å", "bonds_broken": "1 Ga–O"}, "saddle": {"its_unstable_mode_moves_most": "H", "hydrogen": [{"nearest_O_Å": 1.369, "next_O_Å": 2.52, "between_those_O_Å": 2.99, "nearest_O's_metals": "Zn at 1.99 Å (4 O), Zn at 2.07 Å (4 O), In at 2.09 Å (5 O)", "its_metals": "In at 1.85 Å (4 O), Zn at 1.96 Å (4 O), In at 2.05 Å (5 O)", "Bader_charge_e": -0.03}], "atoms_within_3.5_Å_of_the_moving_H_xyz": "H 0.00 0.00 0.00; O -0.54 1.26 0.03; In 0.11 -1.85 -0.08; Zn 0.48 0.82 -1.71; In 0.51 0.86 1.79; Zn -2.42 0.65 -0.18; O -2.20 -1.21 0.24; O -0.61 -0.55 -2.51; O -0.89 -0.50 2.88; O 2.16 -0.15 -2.25; O 2.20 2.05 0.98; O 2.28 -2.35 0.17; O 0.64 2.74 -1.85", "imaginary_wavenumber_cm⁻¹": 1107}, "end": {"hydrogen_is": "a hydroxyl", "hydrogen": [{"nearest_O_Å": 0.974, "next_O_Å": 2.05, "between_those_O_Å": 2.87, "nearest_O's_metals": "Zn at 2.00 Å (4 O), In at 2.14 Å (5 O), Zn at 2.17 Å (4 O)", "Bader_charge_e": 0.58}], "trapped_electrons": {"of_the_highest_filled_level": "In with 4 O has 19% (and gains 0.63 e), In with 5 O has 12% (and gains 0.33 e)", "closest_of_those_metals": "In–In at 2.89 Å, against 3.44 in the perfect film"}}, "end_over_the_start_eV": {"r²SCAN": -0.31, "HSE06": -0.4, "DD-PBE0": -0.38, "HISS": -0.31, "HSE06, relaxed": -0.41}, "barrier_eV": {"r²SCAN": 1.11, "HSE06": 1.12, "DD-PBE0": 1.14, "HISS": 1.26, "HSE06, relaxed": 1.11}, "barrier's_range_across_methods": {"eV": 0.15, "percent_of_their_mean": 13}, "zero-point_change_eV": -0.05, "rates": {"100 °C": {"prefactor_THz": 150.0, "log10_of_the_rate_per_second": {"r²SCAN": -0.8, "HSE06": -1.0, "DD-PBE0": -1.3, "HISS": -2.9, "HSE06, relaxed": -0.8}, "range_in_decades": 2.1, "H's_rate_over_D's": 2.9}, "250 °C": {"prefactor_THz": 69.0, "log10_of_the_rate_per_second": {"r²SCAN": 3.2, "HSE06": 3.0, "DD-PBE0": 2.8, "HISS": 1.7, "HSE06, relaxed": 3.2}, "range_in_decades": 1.5, "H's_rate_over_D's": 2.0}, "400 °C": {"prefactor_THz": 52.0, "log10_of_the_rate_per_second": {"r²SCAN": 5.4, "HSE06": 5.3, "DD-PBE0": 5.1, "HISS": 4.3, "HSE06, relaxed": 5.4}, "range_in_decades": 1.2, "H's_rate_over_D's": 1.7}}}, {"hop": "H moves among the metals", "saddles_on_the_way": 1, "H_moves_Å": [3.81], "film's_change": {"furthest_move": "O by 1.32 Å", "move_over_0.5_Å": "2 O", "bonds_broken": "1 In–O and 1 Ga–O", "bonds_made": "1 In–O and 1 Ga–O"}, "saddle": {"its_unstable_mode_moves_most": "H", "hydrogen": [{"nearest_O_Å": 2.055, "its_metals": "In at 1.72 Å (5 O), Zn at 2.19 Å (4 O), In at 2.29 Å (6 O)", "Bader_charge_e": -0.36}], "atoms_within_3.5_Å_of_the_moving_H_xyz": "H 0.00 0.00 0.00; In -1.43 -0.53 0.80; O 0.99 1.17 -1.37; O 1.12 -1.21 1.41; Zn -0.70 1.97 -0.65; In 2.26 -0.23 -0.32; Zn -0.21 -0.11 -2.33; O -1.89 0.64 -1.50; O -1.58 1.79 1.07; O -1.56 -2.48 0.00; O -0.56 -2.09 -2.47; O 2.07 -1.07 -2.46", "imaginary_wavenumber_cm⁻¹": 301}, "end": {"hydrogen_is": "H on metal", "hydrogen": [{"nearest_O_Å": 2.47, "its_metals": "In at 1.82 Å (5 O), In at 2.04 Å (5 O)", "Bader_charge_e": -0.46}]}, "end_over_the_start_eV": {"r²SCAN": 0.3, "HSE06": 0.28, "DD-PBE0": 0.27, "HISS": 0.23, "HSE06, relaxed": 0.27}, "barrier_eV": {"r²SCAN": 1.12, "HSE06": 1.02, "DD-PBE0": 1.02, "HISS": 0.96, "HSE06, relaxed": 1.0}, "barrier's_range_across_methods": {"eV": 0.16, "percent_of_their_mean": 16}, "zero-point_change_eV": 0.02, "rates": {"100 °C": {"prefactor_THz": 9.6, "log10_of_the_rate_per_second": {"r²SCAN": -2.2, "HSE06": -0.8, "DD-PBE0": -0.8, "HISS": 0.0, "HSE06, relaxed": -0.6}, "range_in_decades": 2.2, "H's_rate_over_D's": 1.3}, "250 °C": {"prefactor_THz": 12.0, "log10_of_the_rate_per_second": {"r²SCAN": 2.2, "HSE06": 3.2, "DD-PBE0": 3.2, "HISS": 3.8, "HSE06, relaxed": 3.4}, "range_in_decades": 1.6, "H's_rate_over_D's": 1.2}, "400 °C": {"prefactor_THz": 13.0, "log10_of_the_rate_per_second": {"r²SCAN": 4.7, "HSE06": 5.5, "DD-PBE0": 5.5, "HISS": 5.9, "HSE06, relaxed": 5.6}, "range_in_decades": 1.2, "H's_rate_over_D's": 1.2}}}]}], "note_on_the_runs": "A run of rough relaxations has up to four, with the time of all and the steps of the longest.", "run_times": ["rough r²SCAN relaxations of a search, in our DFT code, 14 runs (168 atoms): 333 to 538 s each on 8 vCPUs (AMD EPYC).", "rough r²SCAN bands, with their saddles and descents, in our DFT code, 35 runs (168 atoms): 99 to 1,833 s each on 8 vCPUs (AMD EPYC, Intel Xeon).", "r²SCAN saddle search and single point, in our DFT code, 4 runs (168 atoms): 297 to 385 s each on 8 vCPUs (AMD EPYC).", "single points in HSE06, DD-PBE0, HISS, with the search for lower states, in our DFT code, 6 runs (168 atoms): 40 to 135 s each on one H200.", "HSE06 saddle search and single point, in our DFT code, 3 runs (168 atoms): 33 to 36 s each on one H200.", "r²SCAN relaxation and single point, in our DFT code, 3 runs (168 atoms): 267 to 280 s each on 8 vCPUs (AMD EPYC).", "HSE06 relaxation and single point, in our DFT code, 3 runs (168 atoms): 22 to 30 s each on one H200.", "the whole cell's rough r²SCAN force constants, by finite differences, in our DFT code, 4 runs (168 atoms): 155 to 183 s each on one H200."]}